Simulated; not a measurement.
{"material": "amorphous Al₅₉Ta₂₇Si₁₄ oxide", "family": "silicate, aluminate and oxynitride glasses", "design": {"Al": 59, "Mg": 0, "Sr": 0, "La": 0, "Y": 0, "Sc": 0, "Ta": 27, "Ti": 0, "nitrogen": 0}, "nominal_atomic_percent": {"Al": 20.77, "Ta": 9.51, "Si": 4.93, "O": 64.79}, "method": "One small cell of this glass, which a learned potential quenched from the melt. r²SCAN in the DFT code relaxed the atoms without spin, in a cell whose volume the potential had set, and HSE06 was run on the result. A gap lies between a cell's highest filled and lowest empty levels at Γ, so tail and defect states count. The formation energy is from the elements' crystals and O₂ and N₂ molecules, with no correction. The quench is many orders of magnitude faster than any real melt's, and the glass has no hydrogen or pores, so a deposited film may be denser or lighter. This composition may crystallise or unmix when it is really melted.", "check_against_measurements": "None of these values has been checked against measurements.", "atoms_in_the_cell": {"Al": 16, "O": 52, "Si": 4, "Ta": 8}, "shows_crystalline_order": false, "formation_energy_ev_per_atom": -3.035, "r2scan_gap_ev": 3.257, "hse06_gap_ev": 4.412, "relaxation": {"converged": true, "steps": 8, "energy_change_ev": -0.174, "largest_force_left_ev_per_angstrom": 0.032}, "structure_from_the_learned_potential": {"cubic_cell_side_angstrom": 10.201, "positions_angstrom": {"Al": [[5.695, 4.496, 8.965], [8.451, 1.136, 7.312], [1.338, 8.96, 1.445], [3.105, 0.658, 9.332], [5.246, 7.461, 2.944], [0.712, 5.377, 6.734], [0.359, 9.78, 7.324], [5.672, 7.495, 0.159], [3.014, 3.676, 0.293], [0.865, 3.204, 2.546], [4.19, 10.19, 1.515], [0.963, 2.649, 8.354], [5.773, 4.568, 1.622], [2.844, 0.0, 6.581], [6.313, 10.102, 9.661], [5.561, 2.13, 3.52]], "O": [[1.112, 7.581, 0.285], [6.3, 8.622, 3.76], [5.333, 8.719, 8.882], [4.826, 8.528, 1.459], [8.707, 9.864, 3.595], [1.508, 8.535, 3.128], [8.305, 7.323, 5.057], [7.279, 8.406, 0.028], [9.798, 9.386, 1.212], [2.445, 5.241, 10.003], [6.463, 0.41, 5.686], [10.034, 3.5, 9.38], [1.34, 9.28, 5.884], [9.966, 1.932, 1.935], [2.466, 2.373, 9.296], [1.374, 6.372, 5.432], [3.709, 7.181, 3.807], [9.663, 8.798, 8.489], [0.818, 6.225, 8.217], [3.68, 8.608, 6.156], [9.286, 4.878, 6.648], [2.55, 1.522, 5.744], [4.402, 5.858, 6.499], [2.528, 10.073, 0.787], [4.748, 0.675, 10.16], [10.112, 1.333, 7.807], [3.053, 7.426, 8.646], [6.381, 7.685, 6.527], [5.403, 2.702, 5.249], [5.941, 6.134, 4.262], [5.473, 6.248, 9.012], [2.409, 3.228, 1.814], [6.863, 5.012, 6.126], [4.221, 0.72, 7.573], [5.24, 3.9, 3.151], [4.824, 3.957, 0.235], [8.906, 9.943, 6.355], [7.483, 4.387, 8.672], [7.444, 0.641, 0.645], [1.976, 10.104, 8.162], [0.825, 3.02, 4.286], [5.219, 3.389, 7.694], [1.407, 3.638, 6.87], [10.072, 4.559, 1.921], [7.365, 4.012, 1.161], [4.554, 0.919, 2.895], [5.756, 6.322, 1.588], [7.249, 1.883, 3.149], [8.92, 6.277, 0.029], [7.766, 2.638, 6.713], [3.108, 4.051, 4.984], [6.964, 0.83, 8.259]], "Si": [[1.862, 6.574, 9.366], [1.949, 2.952, 5.403], [6.969, 6.563, 5.489], [7.956, 4.213, 7.119]], "Ta": [[9.165, 8.144, 10.095], [4.877, 4.597, 5.082], [2.217, 7.865, 4.734], [8.473, 0.896, 2.157], [9.014, 4.45, 0.423], [7.614, 9.223, 4.971], [4.609, 7.502, 7.541], [5.679, 1.694, 6.957]]}}, "structure_relaxed_by_dft": {"cubic_cell_side_angstrom": 10.201, "positions_angstrom": {"Al": [[5.682, 4.495, 8.938], [8.47, 1.148, 7.306], [1.314, 8.939, 1.453], [3.067, 0.665, 9.38], [5.238, 7.461, 2.95], [0.697, 5.388, 6.731], [0.354, 9.783, 7.314], [5.678, 7.483, 0.164], [3.023, 3.673, 0.316], [0.881, 3.203, 2.531], [4.18, 10.183, 1.529], [0.964, 2.68, 8.362], [5.808, 4.553, 1.636], [2.844, 0.002, 6.596], [6.302, 10.115, 9.665], [5.555, 2.115, 3.495]], "O": [[1.104, 7.581, 0.271], [6.319, 8.621, 3.748], [5.327, 8.733, 8.874], [4.831, 8.526, 1.45], [8.761, 9.879, 3.62], [1.457, 8.522, 3.139], [8.301, 7.319, 5.039], [7.288, 8.407, 0.017], [9.776, 9.386, 1.204], [2.445, 5.244, 10.06], [6.452, 0.379, 5.685], [10.029, 3.52, 9.374], [1.351, 9.3, 5.884], [9.888, 2.02, 1.859], [2.467, 2.386, 9.296], [1.362, 6.375, 5.419], [3.688, 7.257, 3.805], [9.671, 8.779, 8.493], [0.819, 6.204, 8.23], [3.686, 8.621, 6.171], [9.269, 4.893, 6.649], [2.541, 1.53, 5.763], [4.378, 5.859, 6.497], [2.51, 10.067, 0.824], [4.724, 0.679, 10.167], [10.136, 1.341, 7.802], [3.056, 7.381, 8.638], [6.353, 7.664, 6.504], [5.397, 2.642, 5.226], [5.911, 6.13, 4.272], [5.468, 6.253, 9.014], [2.429, 3.15, 1.817], [6.869, 5.01, 6.101], [4.243, 0.742, 7.557], [5.26, 3.894, 3.172], [4.842, 3.948, 0.234], [8.894, 9.919, 6.385], [7.457, 4.396, 8.653], [7.419, 0.644, 0.66], [1.993, 10.085, 8.179], [0.852, 3.044, 4.272], [5.199, 3.422, 7.613], [1.405, 3.663, 6.857], [10.16, 4.604, 1.903], [7.399, 3.992, 1.173], [4.534, 0.902, 2.908], [5.771, 6.315, 1.596], [7.249, 1.869, 3.15], [8.917, 6.274, 0.047], [7.78, 2.641, 6.693], [3.147, 4.032, 4.979], [6.967, 0.853, 8.262]], "Si": [[1.866, 6.557, 9.38], [1.957, 2.962, 5.409], [6.958, 6.561, 5.474], [7.945, 4.211, 7.116]], "Ta": [[9.171, 8.134, 10.095], [4.901, 4.568, 5.154], [2.192, 7.876, 4.735], [8.463, 0.9, 2.155], [9.056, 4.459, 0.462], [7.63, 9.21, 4.932], [4.61, 7.513, 7.546], [5.703, 1.673, 6.932]]}}, "run_times": ["a learned potential's quench at 7 K/ps in LAMMPS, 4 melts to a run, 4 runs (398 to 403 atoms): 3,680 to 4,020 s each on 4 vCPUs (AMD EPYC).", "a learned potential's quench of 6 small cells in LAMMPS (80 atoms): 277 s on 4 vCPUs (AMD EPYC).", "r²SCAN relaxation, 6 runs (79 to 80 atoms): 19 to 52 s each on 16 vCPUs (AMD EPYC).", "r²SCAN single point, 6 runs (79 to 80 atoms): 6 to 10 s each on 16 vCPUs (AMD EPYC, Intel Xeon).", "HSE06 single point, 6 runs (79 to 80 atoms): 12 to 23 s each on 16 vCPUs (AMD EPYC, Intel Xeon)."]}